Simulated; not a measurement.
{"material": "R-3m Bi₂Te₂Se(0001) on I4/m CsAgO(110)", "family": "junctions of semiconductors and insulators", "design": {"substrate": "CsAgO", "film": "Bi2Te2Se", "fit": 1}, "method": "One abrupt interface between two stoichiometric slabs in vacuum, at 0 K, with the film strained to the substrate. Indices are on the axes of each space group's standard setting. Each crystal was relaxed beforehand in r²SCAN+rVV10 in VASP. The learned potential PET-MAD ranked its faces and endings, and with D3 chose the arrangement, and but for magnetic metals and some other magnets set the film's thinning and inner displacements and each slab's far face, which DFT holds as they are. r²SCAN+rVV10 in our DFT code (PAW, 480 eV, dipole correction) relaxed up to 6 Å on each side of the interface, and the same atoms of each slab alone, for up to three pairs of endings. The values are those of the pair with the highest work of separation less the cost of its two cuts, which is the potential's less what the bare slabs gain in DFT. Band edges are those of the unstrained bulk crystals in HSE06, plus any spin–orbit shift, lined up by the atoms' potentials in each slab's middle, and followed to the interface along any field there. The spin–orbit shifts of Bi₂Te₂Se are HSE06's own, on that build. They're how far the whole zone's edges move, against the mean potential, when the coupling is turned on. The spin–orbit shifts of CsAgO are from r²SCAN in VASP.", "check_against_measurements": {"summary": "The valence offsets were compared with published measurements on 103 pairs, whatever face was measured, and the conduction offsets on 40, many of them derived from measured gaps. They were 0.91 and 0.93 eV off (root mean square). Half of the valence offsets were within 0.38 eV, but 19 missed by over 1 eV, and the worst by 3.9 eV. Sorted afterwards, those with a face that is said to be made neutral by a partly filled plane, or with a warning of a field, did no better than predicting no change, and those with a gap of over 6 eV were about 1.2 eV off. The work and the dipole are unchecked. About a fifth of the library was added after this comparison: most of its magnets, ordered alloys and semimetals, every crystal of over 24 atoms, and those with Pr, Nd or a noble gas.", "properties": {"valence offset": {"bar": "missed, with a mean error in a change of 0.92 eV, against a bar of 0.35 and 1.76 for predicting no change", "least_change_taken_as_resolved": "0.95 eV"}, "conduction offset": {"bar": "missed, with a mean error in a change of 0.70 eV, against a bar of 0.35 and 1.42 for predicting no change", "least_change_taken_as_resolved": "0.95 eV"}}}, "known_limit": "Our DFT code often warns that a k-mesh, which is shifted off Γ, lacks the crystal's symmetry. For 107 bulk crystals with that warning, the HSE06 gaps were within 0.1 eV of VASP's. Its effect on the slabs is untested.", "warnings": ["Nothing tests how far the two crystals would react in time, or whether this interface could be grown. Other faces, endings or oxygen contents can give very different values."], "caution": "Some of these results are doubtful; see the notes after them.", "substrate": {"formula": "CsAgO", "space_group": "I4/m", "lattice_lengths_A": [10.12, 10.12, 6.149], "face": "(110)", "cells_in_the_ending": 1, "outer_planes_before_relaxing": "Cs₂AgO₂, Ag₂ at 2.2 Å", "on_the_relaxed_bare_face": "each element's outermost atom lies at a depth of 0.0 Å for Cs, 0.3 Å for Ag and 0.3 Å for O", "hse06_gap_eV": 2.73, "r2scan_rvv10_gap_without_spin_orbit_coupling_eV": 1.8, "spin_orbit_coupling_included": true, "bare_ionisation_energy_eV": 3.79, "bare_electron_affinity_eV": 1.06}, "film": {"formula": "Bi2Te2Se", "space_group": "R-3m", "lattice_lengths_A": [4.306, 4.306, 30.945], "face": "(0001)", "cells_in_the_ending": 1, "outer_planes_before_relaxing": "Te, Bi at 1.8 Å", "on_the_relaxed_bare_face": "each element's outermost atom lies at a depth of 0.0 Å for Te, 1.7 Å for Bi and 3.5 Å for Se", "note": "The lattice lengths are the unstrained crystal's, and the bare levels the strained film's.", "hse06_gap_eV": 0.24, "r2scan_rvv10_gap_without_spin_orbit_coupling_eV": 0.54, "spin_orbit_coupling_included": true, "bare_ionisation_energy_eV": 5.45, "bare_electron_affinity_eV": 5.21}, "fit": "8 cells of Bi₂Te₂Se(0001) on 3 of CsAgO(110), with [10-10] along [1-1-1], in 132.0 Å² and 228 atoms; the film is strained by +4.8% and −1.9% in the plane and −0.4% along its normal", "values": {"valence_offset_eV": -0.07, "conduction_offset_eV": -2.57, "work_of_separation_J_per_m2": 0.3, "shortest_distance_across_A": 3.61, "interface_dipole_eV": 1.58, "alignment": "between types I and II, as the two valence edges are nearly level"}, "standard_errors": {"valence_offset_eV": 0.2, "conduction_offset_eV": 0.2, "interface_dipole_eV": 0.2}, "definitions": {"valence_offset_eV": "The film's valence edge less the substrate's.", "conduction_offset_eV": "The film's conduction edge less the substrate's.", "work_of_separation_J_per_m2": "The energy to part the interface into two relaxed slabs, with the film still strained.", "shortest_distance_across_A": "The shortest distance between an atom of the substrate and one of the film.", "interface_dipole_eV": "How far joining raises the film's levels against the substrate's, from where a common vacuum level puts them.", "standard_errors": "Rough allowances for tied endings, a field in a slab, charge in r²SCAN's bands or a semimetal's gap on the k-mesh. They aren't statistical, and leave out the method's own error."}, "search": ["the learned potential PET-MAD, with D3's dispersion, relaxed 32 placings, and has a work of separation of 0.40 J/m² for this one", "CsAgO ends, before relaxing and in one cell of its face, in Cs₂AgO₂, Ag₂ at 2.2 Å", "Bi₂Te₂Se ends, before relaxing and in one cell of its face, in Te, Bi at 1.8 Å"], "other_endings": [], "bonding": "shortest distance across 3.61 Å (Te–O, the film's atom first); contacts within 1.17 times their covalent radii and 0.7 Å of both atoms' shortest: Te–Cs 8.3 per nm² at 3.82–4.12 Å", "structure": {"cell_A": [[-3.075, 7.156, 0.0], [-15.373, -7.156, 0.0], [0.0, 0.0, 64.0]], "symbols": "Cs Cs O Ag O Ag Ag O Ag O Cs Cs Cs Cs O Ag O Ag Ag O Ag O Cs Cs Cs Cs O Ag O Ag Ag O Ag O Cs Cs Cs Cs O Ag O Ag Ag O Ag O Cs Cs Cs Cs O Ag O Ag Ag O Ag O Cs Cs Cs Cs O Ag O Ag Ag O Ag O Cs Cs Cs Cs O Ag O Ag Ag O Ag O Cs Cs Cs Cs O Ag O Ag Ag O Ag O Cs Cs Cs Cs O Ag O Ag Ag O Ag O Cs Cs Te Bi Se Bi Te Te Bi Se Bi Te Te Bi Se Bi Te Te Bi Se Bi Te Te Bi Se Bi Te Te Bi Se Bi Te Te Bi Se Bi Te Te Bi Se Bi Te Te Bi Se Bi Te Te Bi Se Bi Te Te Bi Se Bi Te Te Bi Se Bi Te Te Bi Se Bi Te Te Bi Se Bi Te Te Bi Se Bi Te Te Bi Se Bi Te Te Bi Se Bi Te Te Bi Se Bi Te Te Bi Se Bi Te Te Bi Se Bi Te Te Bi Se Bi Te Te Bi Se Bi Te Te Bi Se Bi Te Te Bi Se Bi Te", "substrate_atoms": 108, "positions_from_the_learned_potential_A": [[-6.15, 2.29, 6.98], [-6.14, -2.27, 6.99], [-9.23, 2.06, 7.36], [-3.07, 0.01, 7.34], [-6.14, 5.11, 7.37], [-9.22, 2.07, 9.4], [-6.15, 5.1, 9.41], [-9.22, 2.05, 11.45], [-9.22, 0.01, 11.46], [-6.15, 5.12, 11.46], [-6.15, 2.17, 11.57], [-6.15, -2.16, 11.57], [-9.22, 2.16, 14.39], [-6.15, 4.99, 14.4], [-6.15, 2.04, 14.51], [-6.15, -0.01, 14.51], [-6.15, -2.05, 14.52], [-6.15, 2.05, 16.56], [-6.15, -2.05, 16.57], [-6.15, 2.05, 18.6], [-6.15, 0.01, 18.61], [-6.15, -2.04, 18.62], [-9.22, 2.17, 18.72], [-6.15, 5.0, 18.73], [-6.15, 2.16, 21.55], [-6.15, -2.17, 21.56], [-9.23, 2.05, 21.61], [-3.07, -0.01, 21.63], [-6.15, 5.1, 21.62], [-9.22, 2.06, 23.66], [-6.15, 5.09, 23.68], [-9.21, 2.06, 25.68], [-9.2, 0.02, 25.76], [-6.15, 5.08, 25.7], [-6.16, 2.25, 26.24], [-6.13, -2.28, 26.2], [-15.37, -4.86, 6.98], [-3.07, 4.88, 6.99], [-3.08, 2.06, 7.36], [-15.37, 0.01, 7.34], [-15.37, -2.05, 7.37], [-3.07, 2.07, 9.4], [-15.37, -2.05, 9.41], [-3.07, 2.05, 11.45], [-3.07, 0.01, 11.46], [-15.37, -2.04, 11.46], [-15.37, -4.99, 11.57], [-3.07, 5.0, 11.57], [-3.07, 2.16, 14.39], [-15.37, -2.17, 14.4], [-15.37, -5.12, 14.51], [-3.07, 7.15, 14.51], [-3.07, 5.1, 14.52], [-15.37, -5.11, 16.56], [-3.07, 5.11, 16.57], [-15.37, -5.1, 18.6], [-15.37, -7.15, 18.61], [-3.07, 5.12, 18.62], [-3.07, 2.17, 18.72], [-15.37, -2.16, 18.73], [-15.37, -5.0, 21.55], [-3.07, 4.99, 21.56], [-3.08, 2.03, 21.63], [-15.38, 0.0, 21.64], [-15.38, -2.04, 21.64], [-3.08, 2.02, 23.68], [-15.36, -2.04, 23.7], [-3.08, 2.0, 25.7], [-3.07, -0.04, 25.79], [-15.35, -2.04, 25.72], [-15.32, -4.9, 26.17], [-3.08, 4.8, 26.17], [-12.29, 2.29, 6.98], [-12.29, -2.27, 6.99], [-12.3, -5.09, 7.36], [-9.22, 0.01, 7.34], [-9.22, -2.05, 7.37], [-12.3, -5.08, 9.4], [-9.22, -2.05, 9.41], [-12.3, -5.1, 11.45], [-15.37, 0.01, 11.46], [-9.22, -2.04, 11.46], [-12.3, 2.17, 11.57], [-12.3, -2.16, 11.57], [-12.3, -5.0, 14.39], [-9.22, -2.17, 14.4], [-12.3, 2.04, 14.51], [-12.3, -0.01, 14.51], [-12.3, -2.05, 14.52], [-12.3, 2.05, 16.56], [-12.3, -2.05, 16.57], [-12.3, 2.05, 18.6], [-12.3, 0.01, 18.61], [-12.3, -2.04, 18.62], [-12.3, -4.99, 18.72], [-9.22, -2.16, 18.73], [-12.3, 2.16, 21.55], [-12.3, -2.17, 21.56], [-12.3, -5.11, 21.64], [-9.22, 0.0, 21.62], [-9.23, -2.04, 21.61], [-12.28, -5.11, 23.69], [-9.21, -2.03, 23.67], [-12.25, -5.11, 25.72], [-15.34, -0.0, 25.81], [-9.18, -2.01, 25.69], [-12.25, 2.35, 26.21], [-12.28, -2.25, 26.21], [-15.27, -5.64, 57.02], [-15.86, 1.18, 55.3], [-17.22, -0.94, 53.47], [-11.27, -3.96, 51.66], [-15.71, 1.08, 49.93], [-17.22, -0.93, 46.78], [-11.29, -3.94, 45.05], [-15.76, 1.12, 43.22], [-17.16, -0.98, 41.39], [-14.69, -1.31, 39.66], [-15.82, 1.15, 36.5], [-17.19, -0.96, 34.77], [-15.08, -5.77, 32.95], [-15.66, 1.03, 31.19], [-17.01, -1.04, 29.43], [-11.42, -3.85, 57.02], [-12.01, 2.97, 55.3], [-13.38, 0.85, 53.47], [-7.43, -2.17, 51.66], [-11.87, 2.86, 49.93], [-13.38, 0.86, 46.78], [-7.45, -2.16, 45.05], [-11.92, 2.91, 43.22], [-13.32, 0.81, 41.39], [-10.84, 0.48, 39.66], [-11.97, 2.94, 36.5], [-13.34, 0.83, 34.77], [-11.21, -4.0, 32.96], [-11.82, 2.82, 31.14], [-13.2, 0.65, 29.45], [-14.88, -1.17, 57.02], [-12.4, -1.5, 55.3], [-13.76, -3.62, 53.47], [-10.89, 0.51, 51.66], [-12.25, -1.61, 49.93], [-13.77, -3.62, 46.78], [-10.91, 0.53, 45.05], [-12.31, -1.57, 43.22], [-13.7, -3.66, 41.39], [-11.23, -3.99, 39.66], [-12.36, -1.53, 36.5], [-13.73, -3.65, 34.77], [-14.68, -1.32, 32.96], [-12.17, -1.66, 31.19], [-13.56, -3.79, 29.48], [-7.58, -2.06, 57.02], [-8.17, 4.76, 55.3], [-9.53, 2.64, 53.47], [-3.58, -0.38, 51.66], [-8.03, 4.65, 49.93], [-9.54, 2.64, 46.78], [-3.61, -0.37, 45.05], [-8.08, 4.69, 43.22], [-9.48, 2.6, 41.39], [-7.0, 2.27, 39.66], [-8.13, 4.73, 36.5], [-9.5, 2.62, 34.77], [-7.39, -2.2, 32.93], [-7.99, 4.62, 31.17], [-9.34, 2.49, 29.39], [-11.04, 0.62, 57.02], [-8.56, 0.29, 55.3], [-9.92, -1.83, 53.47], [-7.04, 2.3, 51.66], [-8.41, 0.18, 49.93], [-9.92, -1.83, 46.78], [-7.07, 2.32, 45.05], [-8.46, 0.22, 43.22], [-9.86, -1.88, 41.39], [-7.39, -2.2, 39.66], [-8.51, 0.26, 36.5], [-9.89, -1.86, 34.77], [-10.84, 0.48, 32.95], [-8.37, 0.14, 31.12], [-9.72, -1.99, 29.38], [-3.74, -0.27, 57.02], [-4.33, 6.55, 55.3], [-5.69, 4.43, 53.47], [-15.11, -5.75, 51.66], [-4.18, 6.44, 49.93], [-5.7, 4.43, 46.78], [-15.14, -5.73, 45.05], [-4.23, 6.48, 43.22], [-5.63, 4.39, 41.39], [-3.16, 4.06, 39.66], [-4.29, 6.52, 36.5], [-5.66, 4.4, 34.77], [-3.55, -0.42, 32.95], [-4.13, 6.45, 31.15], [-5.49, 4.31, 29.43], [-7.2, 2.41, 57.02], [-4.71, 2.08, 55.3], [-6.07, -0.05, 53.47], [-3.2, 4.09, 51.66], [-4.57, 1.97, 49.93], [-6.08, -0.04, 46.78], [-3.22, 4.11, 45.05], [-4.62, 2.01, 43.22], [-6.02, -0.09, 41.39], [-3.54, -0.42, 39.66], [-4.67, 2.05, 36.5], [-6.04, -0.07, 34.77], [-7.02, 2.27, 32.93], [-4.52, 1.98, 31.17], [-5.87, -0.16, 29.44], [-3.35, 4.2, 57.02], [-16.24, -3.29, 55.3], [-2.23, 1.74, 53.47], [-14.73, -1.28, 51.66], [-16.1, -3.4, 49.93], [-2.24, 1.75, 46.78], [-14.75, -1.26, 45.05], [-16.15, -3.36, 43.22], [-2.17, 1.7, 41.39], [-15.07, -5.78, 39.66], [-16.2, -3.32, 36.5], [-2.2, 1.72, 34.77], [-3.17, 4.07, 32.95], [-16.07, -3.43, 31.16], [-2.06, 1.62, 29.4]], "relaxed_positions_A": [[-6.15, 2.29, 6.98], [-6.14, -2.27, 6.99], [-9.23, 2.06, 7.36], [-3.07, 0.01, 7.34], [-6.14, 5.11, 7.37], [-9.22, 2.07, 9.4], [-6.15, 5.1, 9.41], [-9.22, 2.05, 11.45], [-9.22, 0.01, 11.46], [-6.15, 5.12, 11.46], [-6.15, 2.17, 11.57], [-6.15, -2.16, 11.57], [-9.22, 2.16, 14.39], [-6.15, 4.99, 14.4], [-6.15, 2.04, 14.51], [-6.15, -0.01, 14.51], [-6.15, -2.05, 14.52], [-6.15, 2.05, 16.56], [-6.15, -2.05, 16.57], [-6.15, 2.05, 18.6], [-6.15, 0.01, 18.61], [-6.15, -2.04, 18.62], [-9.22, 2.17, 18.72], [-6.15, 5.0, 18.73], [-6.15, 2.16, 21.55], [-6.15, -2.17, 21.56], [-9.23, 2.04, 21.66], [-3.07, -0.01, 21.66], [-6.15, 5.1, 21.67], [-9.22, 2.04, 23.71], [-6.15, 5.1, 23.72], [-9.21, 2.06, 25.74], [-9.22, 0.02, 25.81], [-6.14, 5.08, 25.75], [-6.16, 2.24, 26.13], [-6.13, -2.28, 26.11], [-15.37, -4.86, 6.98], [-3.07, 4.88, 6.99], [-3.08, 2.06, 7.36], [-15.37, 0.01, 7.34], [-15.37, -2.05, 7.37], [-3.07, 2.07, 9.4], [-15.37, -2.05, 9.41], [-3.07, 2.05, 11.45], [-3.07, 0.01, 11.46], [-15.37, -2.04, 11.46], [-15.37, -4.99, 11.57], [-3.07, 5.0, 11.57], [-3.07, 2.16, 14.39], [-15.37, -2.17, 14.4], [-15.37, -5.12, 14.51], [-3.07, 7.15, 14.51], [-3.07, 5.1, 14.52], [-15.37, -5.11, 16.56], [-3.07, 5.11, 16.57], [-15.37, -5.1, 18.6], [-15.37, -7.15, 18.61], [-3.07, 5.12, 18.62], [-3.07, 2.17, 18.72], [-15.37, -2.16, 18.73], [-15.37, -5.0, 21.55], [-3.07, 4.99, 21.56], [-3.08, 2.03, 21.67], [-15.37, -0.0, 21.67], [-15.37, -2.04, 21.68], [-3.08, 2.01, 23.72], [-15.37, -2.03, 23.73], [-3.07, 2.0, 25.75], [-3.07, -0.04, 25.82], [-15.36, -2.04, 25.76], [-15.33, -4.89, 26.08], [-3.09, 4.82, 26.08], [-12.29, 2.29, 6.98], [-12.29, -2.27, 6.99], [-12.3, -5.09, 7.36], [-9.22, 0.01, 7.34], [-9.22, -2.05, 7.37], [-12.3, -5.08, 9.4], [-9.22, -2.05, 9.41], [-12.3, -5.1, 11.45], [-15.37, 0.01, 11.46], [-9.22, -2.04, 11.46], [-12.3, 2.17, 11.57], [-12.3, -2.16, 11.57], [-12.3, -5.0, 14.39], [-9.22, -2.17, 14.4], [-12.3, 2.04, 14.51], [-12.3, -0.01, 14.51], [-12.3, -2.05, 14.52], [-12.3, 2.05, 16.56], [-12.3, -2.05, 16.57], [-12.3, 2.05, 18.6], [-12.3, 0.01, 18.61], [-12.3, -2.04, 18.62], [-12.3, -4.99, 18.72], [-9.22, -2.16, 18.73], [-12.3, 2.16, 21.55], [-12.3, -2.17, 21.56], [-12.3, -5.11, 21.67], [-9.23, 0.0, 21.65], [-9.22, -2.04, 21.66], [-12.28, -5.12, 23.72], [-9.21, -2.02, 23.71], [-12.27, -5.1, 25.76], [-15.35, 0.01, 25.83], [-9.2, -2.02, 25.74], [-12.27, 2.33, 26.09], [-12.28, -2.24, 26.11], [-15.25, -5.65, 56.99], [-15.84, 1.17, 55.27], [-17.2, -0.95, 53.45], [-11.26, -3.98, 51.64], [-15.7, 1.06, 49.91], [-17.21, -0.95, 46.76], [-11.28, -3.96, 45.03], [-15.75, 1.1, 43.19], [-17.15, -0.99, 41.36], [-14.67, -1.32, 39.63], [-15.8, 1.14, 36.48], [-17.17, -0.97, 34.75], [-15.07, -5.78, 32.9], [-15.66, 1.03, 31.15], [-17.0, -1.04, 29.38], [-11.41, -3.86, 56.99], [-12.0, 2.96, 55.27], [-13.36, 0.84, 53.45], [-7.41, -2.19, 51.64], [-11.85, 2.85, 49.91], [-13.37, 0.84, 46.76], [-7.44, -2.17, 45.03], [-11.91, 2.89, 43.19], [-13.31, 0.8, 41.36], [-10.83, 0.47, 39.63], [-11.96, 2.93, 36.48], [-13.33, 0.81, 34.75], [-11.21, -4.0, 32.92], [-11.82, 2.83, 31.07], [-13.2, 0.67, 29.4], [-14.87, -1.18, 56.99], [-12.38, -1.51, 55.27], [-13.75, -3.64, 53.45], [-10.87, 0.5, 51.64], [-12.24, -1.62, 49.91], [-13.75, -3.63, 46.76], [-10.9, 0.52, 45.03], [-12.29, -1.58, 43.19], [-13.69, -3.68, 41.36], [-11.21, -4.0, 39.63], [-12.34, -1.54, 36.48], [-13.71, -3.66, 34.75], [-14.67, -1.32, 32.92], [-12.17, -1.66, 31.13], [-13.56, -3.79, 29.43], [-7.57, -2.07, 56.99], [-8.16, 4.75, 55.27], [-9.52, 2.63, 53.45], [-3.57, -0.4, 51.64], [-8.01, 4.64, 49.91], [-9.52, 2.63, 46.76], [-3.59, -0.38, 45.03], [-8.06, 4.68, 43.19], [-9.46, 2.58, 41.36], [-6.99, 2.26, 39.63], [-8.11, 4.72, 36.48], [-9.49, 2.6, 34.75], [-7.38, -2.2, 32.89], [-8.0, 4.6, 31.11], [-9.34, 2.49, 29.33], [-11.02, 0.61, 56.99], [-8.54, 0.28, 55.27], [-9.9, -1.85, 53.45], [-7.03, 2.29, 51.64], [-8.4, 0.17, 49.91], [-9.91, -1.84, 46.76], [-7.05, 2.31, 45.03], [-8.45, 0.21, 43.19], [-9.85, -1.89, 41.36], [-7.37, -2.22, 39.63], [-8.5, 0.25, 36.48], [-9.87, -1.87, 34.75], [-10.84, 0.48, 32.91], [-8.38, 0.14, 31.09], [-9.72, -1.97, 29.32], [-3.72, -0.28, 56.99], [-4.31, 6.54, 55.27], [-5.68, 4.42, 53.45], [-15.1, -5.76, 51.64], [-4.17, 6.43, 49.91], [-5.68, 4.42, 46.76], [-15.12, -5.75, 45.03], [-4.22, 6.47, 43.19], [-5.62, 4.37, 41.36], [-3.14, 4.05, 39.63], [-4.27, 6.51, 36.48], [-5.64, 4.39, 34.75], [-3.54, -0.42, 32.92], [-4.13, 6.44, 31.09], [-5.5, 4.32, 29.37], [-7.18, 2.4, 56.99], [-4.7, 2.07, 55.27], [-6.06, -0.06, 53.45], [-3.18, 4.08, 51.64], [-4.55, 1.96, 49.91], [-6.06, -0.05, 46.76], [-3.21, 4.09, 45.03], [-4.6, 2.0, 43.19], [-6.0, -0.1, 41.36], [-3.53, -0.43, 39.63], [-4.66, 2.04, 36.48], [-6.03, -0.08, 34.75], [-7.0, 2.27, 32.89], [-4.52, 1.98, 31.11], [-5.88, -0.16, 29.4], [-3.34, 4.19, 56.99], [-16.23, -3.3, 55.27], [-2.22, 1.73, 53.45], [-14.71, -1.29, 51.64], [-16.08, -3.41, 49.91], [-2.22, 1.74, 46.76], [-14.74, -1.27, 45.03], [-16.13, -3.37, 43.19], [-2.16, 1.69, 41.36], [-15.06, -5.79, 39.63], [-16.19, -3.33, 36.48], [-2.18, 1.71, 34.75], [-3.16, 4.06, 32.91], [-16.07, -3.44, 31.09], [-2.07, 1.61, 29.34]], "largest_force_eV_per_A": 0.016}, "notes_on_the_results": {"warnings": ["Spin–orbit coupling may close or invert Bi₂Te₂Se's gap, so its edges may be out by a few tenths of an eV.", "In r²SCAN's narrower gaps the two crystals' bands overlap, so charge that passes between them may make the offsets too small.", "The comparison with measurements had no search of the whole zone, and took every spin–orbit shift from r²SCAN, so it doesn't test how the edges of Bi₂Te₂Se are found here."]}, "run_times": ["structure search with the learned potential PET-MAD and D3 (228 atoms): 262 s on 16 vCPUs (Intel Xeon).", "r²SCAN+rVV10 potentials and edges of a bulk crystal in our DFT code, 2 runs (5 to 12 atoms): 8 s each on 16 vCPUs (AMD EPYC).", "HSE06 band edges of a bulk crystal in our DFT code, 2 runs (5 to 12 atoms): 10 to 19 s each on 16 vCPUs (AMD EPYC).", "r²SCAN+rVV10 relaxation of a slab in our DFT code (228 atoms): 1,486 s on 60 vCPUs (Intel Xeon).", "r²SCAN+rVV10 single point of a slab in our DFT code (228 atoms): 854 s on 60 vCPUs (Intel Xeon).", "r²SCAN+rVV10 relaxation of a slab in our DFT code, 2 runs (108 to 120 atoms): 92 to 181 s each on 16 vCPUs (AMD EPYC, Intel Xeon).", "r²SCAN+rVV10 single point of a slab in our DFT code, 2 runs (108 to 120 atoms): 82 to 365 s each on 16 vCPUs (AMD EPYC, Intel Xeon).", "r²SCAN+rVV10 relaxation of a slab in our DFT code, with no result as it stopped with an error, 2 runs: 1,241 to 1,666 s each on 16 vCPUs (Intel Xeon).", "HSE06 band edges of CsAgO, at listed points and over the zone, in our DFT code (12 atoms): 21 s on 16 vCPUs (AMD EPYC).", "HSE06 band edges of Bi₂Te₂Se, at listed points and over the zone, in our DFT code (5 atoms): 17 s on 16 vCPUs (Intel Xeon).", "HSE06 band edges of Bi₂Te₂Se over the zone, without and with spin–orbit coupling, each started from r²SCAN, in our DFT code (5 atoms): 172 s on 16 vCPUs (Intel Xeon)."]}